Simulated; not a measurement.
{"material": "P2₁/c MoO₂(10-1) on Pnma SrTa₂O₆(100)", "family": "metals on semiconductors and insulators", "design": {"substrate": "SrTa2O6", "film": "MoO2", "fit": 1}, "method": "One abrupt interface between two stoichiometric slabs in vacuum, at 0 K, with the film strained to the substrate. Indices are on the axes of each space group's standard setting. Each crystal was relaxed beforehand in r²SCAN+rVV10 in VASP. The learned potential PET-MAD ranked its faces and endings, and with D3 chose the arrangement, and but for magnetic metals and some other magnets set the film's thinning and inner displacements and each slab's far face, which DFT holds as they are. r²SCAN+rVV10 in our DFT code (PAW, 480 eV, dipole correction) relaxed up to 6 Å on each side of the interface, and the same atoms of each slab alone, for up to three pairs of endings. The values are those of the pair with the highest work of separation less the cost of its two cuts, which is the potential's less what the bare slabs gain in DFT. Band edges are those of the unstrained bulk crystals in HSE06, plus any spin–orbit shift from r²SCAN in VASP, lined up by the atoms' potentials in each slab's middle, and followed to the interface along any field there.", "check_against_measurements": {"summary": "The barriers were compared with published measurements on 249 pairs, whatever face was measured and with a pair's two barriers related by its measured gap, and were 0.45 eV off for electrons and 0.53 for holes (root mean square), with the largest misses on wide gaps. Their differences between two substrates under one metal beat predicting none, though for electrons only narrowly without the gaps of over 5 eV, but those between two metals on one substrate didn't: they were 0.44 eV off against 0.38, though 70% of those measured at 0.2 eV or more had the right sign. The works were compared with those of 62 pairs, mostly from liquid drops on ceramics or glass and then raised by 28% (the median by which the solid metals' calculated surface energies exceed their liquids' measured surface tensions), and were 0.76 J/m² too high on average, most of all on nitrides, SiC and diamond, and their differences were worse than predicting none (1.04 against 0.54 J/m²). The dipole is unchecked. Where two metals' barriers were calculated to differ by 0.65 eV or more, the measured difference was typically a third of that, so a ranking of metals is the calculation's, and may not hold in real contacts. The 25 electron barriers that were calculated at 0.6 eV or less, with 1.5 eV or more for holes, were 0.5 eV too low on average. About a fifth of the library was added after this comparison: most of its magnets, ordered alloys and semimetals, every crystal of over 24 atoms, and those with Pr, Nd or a noble gas. Eleven electron barriers with those metals, seven of them Cr's, were then 0.77 eV off, or 0.43 without Cr on BN, which was 2.2 eV too low. Three more were stopped unfinished.", "properties": {"electron barrier": {"bar": "missed, with an error in a change of substrate of 0.63 eV, against a bar of 0.40 and 1.31 for predicting no change", "least_change_taken_as_resolved": "0.65 eV"}, "hole barrier": {"bar": "missed, with an error in a change of substrate of 0.80 eV, against a bar of 0.40 and 1.71 for predicting no change", "least_change_taken_as_resolved": "0.8 eV"}}, "failed": {"a barrier's change between two metals on one substrate": "an error of 0.44 eV, against a bar of 0.40 and 0.38 for predicting no change", "work of separation": "an error in a change of 1.04 J/m², against a bar of 0.45 and 0.54 for predicting no change"}}, "known_limit": "Against measurements of liquid metals on crystals with a gap, this method's works of separation did worse than predicting no change. They are those of ideal, clean faces, and can be many times the measured ones, above all on diamond, SiC and nitrides.", "warnings": ["MoO₂ is taken to have no magnetic order, and so has no spin here, whether or not r²SCAN would give it a moment.", "Only those faces of SrTa₂O₆ that have small cells were tried, so it may have one of lower energy.", "Nothing tests how far the two crystals would react in time, or whether this interface could be grown. Other faces, endings or oxygen contents can give very different values."], "caution": "Some of these results are doubtful; see the notes after them.", "substrate": {"formula": "SrTa2O6", "space_group": "Pnma", "lattice_lengths_A": [11.004, 7.622, 5.608], "face": "(100)", "cells_in_the_ending": 1, "outer_planes_before_relaxing": "SrO₂, Ta₂O₂ at 1.3 Å, O₂ at 2.1 Å, O₂ at 2.9 Å", "on_the_relaxed_bare_face": "each element's outermost atom lies at a depth of 0.0 Å for O, 0.4 Å for Sr and 1.6 Å for Ta", "hse06_gap_eV": 4.8, "r2scan_rvv10_gap_without_spin_orbit_coupling_eV": 3.81, "spin_orbit_coupling_included": true, "bare_ionisation_energy_eV": 7.82, "bare_electron_affinity_eV": 3.02}, "film": {"formula": "MoO2", "space_group": "P2_1/c", "lattice_lengths_A": [5.534, 4.865, 5.636], "face": "(10-1)", "cells_in_the_ending": 1, "outer_planes_before_relaxing": "O₂, Mo₂ at 1.1 Å, O₂ at 2.2 Å, O₂ at 2.5 Å (the cut goes through a plane of O₃, and leaves it partly filled, with O₂)", "on_the_relaxed_bare_face": "each element's outermost atom lies at a depth of 0.0 Å for O and 1.3 Å for Mo", "note": "The lattice lengths are the unstrained crystal's, and the bare levels the strained film's.", "bare_work_function_eV": 6.13}, "fit": "3 cells of MoO₂(10-1) on 2 of SrTa₂O₆(100), with [101] along [001], in 85.5 Å² and 234 atoms; the film is strained by +4.4% and +0.7% in the plane and −3.7% along its normal", "values": {"electron_barrier_eV": 1.04, "hole_barrier_eV": 3.76, "work_of_separation_J_per_m2": 1.19, "shortest_distance_across_A": 1.95, "interface_dipole_eV": 2.08}, "standard_errors": {}, "definitions": {"electron_barrier_eV": "The substrate's conduction edge less the Fermi level.", "hole_barrier_eV": "The Fermi level less the substrate's valence edge.", "work_of_separation_J_per_m2": "The energy to part the interface into two relaxed slabs, with the film still strained.", "shortest_distance_across_A": "The shortest distance between an atom of the substrate and one of the film.", "interface_dipole_eV": "How far joining raises the film's levels against the substrate's, from where a common vacuum level puts them."}, "search": ["the learned potential PET-MAD, with D3's dispersion, relaxed 32 placings, and has a work of separation of 0.72 J/m² for this one", "SrTa₂O₆ ends, before relaxing and in one cell of its face, in SrO₂, Ta₂O₂ at 1.3 Å, O₂ at 2.1 Å, O₂ at 2.9 Å", "MoO₂ ends, before relaxing and in one cell of its face, in O₂, Mo₂ at 1.1 Å, O₂ at 2.2 Å, O₂ at 2.5 Å (the cut goes through a plane of O₃, and leaves it partly filled, with O₂)"], "other_endings": [], "bonding": "shortest distance across 1.95 Å (Mo–O, the film's atom first); contacts within 1.17 times their covalent radii and 0.7 Å of both atoms' shortest: Mo–O 7.0 per nm² at 1.95–2.31 Å, O–Ta 3.5 per nm² at 1.97–2.12 Å, O–Sr 5.8 per nm² at 2.33–2.63 Å", "structure": {"cell_A": [[5.608, 0.0, 0.0], [0.0, 15.244, 0.0], [0.0, 0.0, 48.0]], "symbols": "O O Sr O Ta Ta O O O O O O Ta Ta O Sr O O O O Sr O Ta Ta O O O O O O Ta Ta O Sr O O O O Sr O Ta Ta O O O O O O Ta Ta O Sr O O O O Sr O Ta Ta O O O O O O Ta Ta O Sr O O O O Sr O Ta Ta O O O O O O Ta Ta O Sr O O O O Sr O Ta Ta O O O O O O Ta Ta O Sr O O O O Sr O Ta Ta O O O O O O Ta Ta O Sr O O O O Sr O Ta Ta O O O O O O Ta Ta O Sr O O O O Mo Mo O O O O Mo Mo O O O O Mo Mo O O O O Mo Mo O O O O Mo Mo O O O O Mo Mo O O O O Mo Mo O O O O Mo Mo O O O O Mo Mo O O O O Mo Mo O O O O Mo Mo O O O O Mo Mo O O O O Mo Mo O O O O Mo Mo O O O O Mo Mo O O", "substrate_atoms": 144, "positions_from_the_learned_potential_A": [[3.25, 7.79, 6.89], [3.26, 3.65, 6.89], [4.84, 1.91, 7.28], [1.99, 5.72, 8.33], [2.43, 7.59, 8.48], [2.44, 3.85, 8.48], [2.75, 1.91, 8.84], [0.53, 3.45, 8.86], [0.52, 0.36, 8.86], [3.59, 4.26, 9.95], [3.59, 7.18, 9.95], [0.25, 5.72, 10.61], [5.37, 0.01, 10.62], [5.37, 3.79, 10.62], [4.87, 1.91, 10.79], [2.58, 5.72, 11.82], [1.22, 0.27, 11.91], [1.22, 3.55, 11.91], [4.38, 7.36, 12.45], [4.38, 4.08, 12.45], [3.02, 1.91, 12.62], [0.79, 5.72, 13.62], [0.21, 7.59, 13.75], [0.21, 3.84, 13.75], [5.43, 1.91, 13.8], [2.02, 3.43, 14.53], [2.02, 0.38, 14.53], [4.83, 4.19, 15.35], [4.83, 7.24, 15.35], [2.62, 5.72, 16.07], [3.02, 0.03, 16.12], [3.02, 3.78, 16.12], [3.59, 1.91, 16.26], [0.21, 5.72, 17.25], [1.58, 0.26, 17.42], [1.58, 3.55, 17.42], [4.03, 7.36, 17.95], [4.03, 4.08, 17.95], [5.39, 1.91, 18.12], [2.01, 5.72, 19.12], [2.59, 7.59, 19.26], [2.59, 3.84, 19.26], [2.99, 1.91, 19.3], [0.78, 3.43, 20.03], [0.78, 0.38, 20.03], [3.59, 4.19, 20.85], [3.59, 7.24, 20.85], [0.18, 5.72, 21.57], [5.4, 0.03, 21.62], [5.4, 3.78, 21.62], [4.82, 1.91, 21.76], [2.59, 5.72, 22.76], [1.22, 0.26, 22.92], [1.22, 3.55, 22.92], [4.38, 7.33, 23.48], [4.36, 4.09, 23.47], [3.01, 1.93, 23.62], [0.78, 5.7, 24.64], [0.21, 7.58, 24.77], [0.18, 3.85, 24.75], [5.42, 1.93, 24.73], [1.98, 3.47, 25.61], [1.96, 0.38, 25.61], [4.78, 4.11, 26.37], [4.88, 7.27, 26.38], [2.76, 5.8, 27.2], [3.07, 15.22, 27.08], [2.99, 3.75, 27.18], [3.3, 1.86, 27.38], [0.13, 5.66, 28.08], [2.13, 14.77, 28.66], [1.73, 3.92, 28.59], [3.25, 0.17, 6.89], [3.26, 11.27, 6.89], [4.84, 9.53, 7.28], [1.99, 13.34, 8.33], [2.43, 15.21, 8.48], [2.44, 11.47, 8.48], [2.75, 9.53, 8.84], [0.53, 11.08, 8.86], [0.52, 7.98, 8.86], [3.59, 11.88, 9.95], [3.59, 14.81, 9.95], [0.25, 13.34, 10.61], [5.37, 7.63, 10.62], [5.37, 11.42, 10.62], [4.87, 9.53, 10.79], [2.58, 13.34, 11.82], [1.22, 7.89, 11.91], [1.22, 11.17, 11.91], [4.38, 14.98, 12.45], [4.38, 11.7, 12.45], [3.02, 9.53, 12.62], [0.79, 13.34, 13.62], [0.21, 15.21, 13.75], [0.21, 11.46, 13.75], [5.43, 9.53, 13.8], [2.02, 11.05, 14.53], [2.02, 8.01, 14.53], [4.83, 11.82, 15.35], [4.83, 14.86, 15.35], [2.62, 13.34, 16.07], [3.02, 7.65, 16.12], [3.02, 11.4, 16.12], [3.59, 9.53, 16.26], [0.21, 13.34, 17.25], [1.58, 7.89, 17.42], [1.58, 11.17, 17.42], [4.03, 14.98, 17.95], [4.03, 11.7, 17.95], [5.39, 9.53, 18.12], [2.01, 13.34, 19.12], [2.59, 15.21, 19.26], [2.59, 11.46, 19.26], [2.99, 9.53, 19.3], [0.78, 11.05, 20.03], [0.78, 8.01, 20.03], [3.59, 11.82, 20.85], [3.59, 14.86, 20.85], [0.18, 13.34, 21.57], [5.4, 7.65, 21.62], [5.4, 11.4, 21.62], [4.82, 9.53, 21.76], [2.59, 13.34, 22.76], [1.22, 7.89, 22.92], [1.22, 11.17, 22.92], [4.35, 14.98, 23.47], [4.37, 11.69, 23.47], [3.03, 9.49, 23.62], [0.71, 13.35, 24.71], [0.2, 0.01, 24.72], [0.26, 11.39, 24.68], [5.43, 9.51, 24.72], [1.99, 10.99, 25.56], [2.01, 7.98, 25.57], [5.03, 11.67, 26.4], [4.9, 15.1, 26.43], [2.94, 13.3, 26.58], [3.05, 7.75, 27.14], [3.24, 11.36, 26.97], [3.76, 9.53, 27.05], [0.49, 13.36, 27.58], [1.92, 8.47, 28.51], [2.87, 11.71, 28.73], [3.44, 3.1, 41.11], [0.74, 3.51, 40.87], [4.81, 3.05, 39.8], [2.19, 3.1, 39.67], [0.7, 1.95, 38.92], [3.54, 1.9, 38.79], [4.89, 4.52, 38.65], [2.18, 4.58, 38.51], [0.57, 0.5, 37.49], [3.69, 5.52, 37.38], [2.1, 1.44, 36.51], [4.99, 1.57, 36.36], [0.73, 4.08, 36.29], [3.61, 3.99, 36.14], [2.01, 2.98, 35.22], [5.14, 3.07, 35.06], [3.55, 2.06, 34.19], [0.82, 1.96, 34.01], [2.13, 4.46, 33.95], [5.05, 4.59, 33.8], [3.45, 0.54, 32.91], [0.98, 5.55, 32.79], [4.94, 1.45, 31.89], [2.34, 1.62, 31.69], [3.55, 4.12, 31.58], [0.85, 4.11, 31.35], [5.04, 2.9, 30.67], [2.44, 3.12, 30.31], [0.81, 2.06, 29.79], [4.09, 3.63, 29.14], [3.44, 8.18, 41.11], [0.74, 8.59, 40.87], [4.81, 8.14, 39.8], [2.19, 8.18, 39.67], [0.7, 7.03, 38.92], [3.54, 6.98, 38.79], [4.89, 9.6, 38.65], [2.18, 9.66, 38.51], [0.57, 5.58, 37.49], [3.69, 10.6, 37.38], [2.1, 6.52, 36.51], [4.99, 6.66, 36.36], [0.73, 9.16, 36.29], [3.61, 9.07, 36.14], [2.01, 8.06, 35.22], [5.14, 8.15, 35.06], [3.53, 7.12, 34.22], [0.82, 7.02, 34.04], [2.15, 9.54, 33.88], [5.06, 9.65, 33.72], [3.43, 5.57, 32.96], [0.99, 10.64, 32.72], [4.91, 6.57, 31.98], [2.32, 6.67, 31.75], [3.56, 9.23, 31.41], [0.82, 9.13, 31.24], [4.94, 7.9, 30.7], [2.4, 8.03, 30.34], [0.76, 6.92, 29.93], [3.96, 7.26, 29.15], [3.44, 13.26, 41.11], [0.74, 13.67, 40.87], [4.81, 13.22, 39.8], [2.19, 13.27, 39.67], [0.7, 12.11, 38.92], [3.54, 12.06, 38.79], [4.89, 14.68, 38.65], [2.18, 14.74, 38.51], [0.57, 10.66, 37.49], [3.69, 0.44, 37.38], [2.1, 11.6, 36.51], [4.99, 11.74, 36.36], [0.73, 14.24, 36.29], [3.61, 14.15, 36.14], [2.01, 13.14, 35.22], [5.14, 13.23, 35.06], [3.54, 12.2, 34.16], [0.83, 12.1, 34.0], [2.15, 14.66, 33.94], [5.08, 14.76, 33.77], [3.42, 10.69, 32.85], [1.01, 0.5, 32.76], [4.95, 11.57, 31.81], [2.33, 11.77, 31.63], [3.62, 14.29, 31.58], [0.94, 14.32, 31.35], [5.09, 13.13, 30.81], [2.55, 13.25, 30.2], [0.83, 12.44, 29.7], [4.27, 13.72, 29.23]], "relaxed_positions_A": [[3.25, 7.79, 6.89], [3.26, 3.65, 6.89], [4.84, 1.91, 7.28], [1.99, 5.72, 8.33], [2.43, 7.59, 8.48], [2.44, 3.85, 8.48], [2.75, 1.91, 8.84], [0.53, 3.45, 8.86], [0.52, 0.36, 8.86], [3.59, 4.26, 9.95], [3.59, 7.18, 9.95], [0.25, 5.72, 10.61], [5.37, 0.01, 10.62], [5.37, 3.79, 10.62], [4.87, 1.91, 10.79], [2.58, 5.72, 11.82], [1.22, 0.27, 11.91], [1.22, 3.55, 11.91], [4.38, 7.36, 12.45], [4.38, 4.08, 12.45], [3.02, 1.91, 12.62], [0.79, 5.72, 13.62], [0.21, 7.59, 13.75], [0.21, 3.84, 13.75], [5.43, 1.91, 13.8], [2.02, 3.43, 14.53], [2.02, 0.38, 14.53], [4.83, 4.19, 15.35], [4.83, 7.24, 15.35], [2.62, 5.72, 16.07], [3.02, 0.03, 16.12], [3.02, 3.78, 16.12], [3.59, 1.91, 16.26], [0.21, 5.72, 17.25], [1.58, 0.26, 17.42], [1.58, 3.55, 17.42], [4.03, 7.36, 17.95], [4.03, 4.08, 17.95], [5.39, 1.91, 18.12], [2.01, 5.72, 19.12], [2.59, 7.59, 19.26], [2.59, 3.84, 19.26], [2.99, 1.91, 19.3], [0.78, 3.43, 20.03], [0.78, 0.38, 20.03], [3.59, 4.19, 20.85], [3.59, 7.24, 20.85], [0.18, 5.72, 21.57], [5.4, 0.03, 21.62], [5.4, 3.78, 21.62], [4.82, 1.91, 21.76], [2.59, 5.72, 22.76], [1.22, 0.26, 22.92], [1.22, 3.55, 22.92], [4.34, 7.34, 23.44], [4.38, 4.09, 23.45], [3.05, 1.89, 23.63], [0.79, 5.7, 24.63], [0.18, 7.58, 24.73], [0.21, 3.84, 24.73], [5.46, 1.94, 24.66], [2.02, 3.36, 25.57], [1.76, 0.26, 25.96], [4.76, 4.04, 26.32], [4.76, 7.28, 26.31], [2.69, 5.79, 26.97], [3.12, 15.26, 27.52], [2.93, 3.97, 27.11], [3.03, 1.87, 28.07], [-0.01, 5.73, 28.04], [1.92, 14.64, 28.85], [1.55, 4.03, 28.45], [3.25, 0.17, 6.89], [3.26, 11.27, 6.89], [4.84, 9.53, 7.28], [1.99, 13.34, 8.33], [2.43, 15.21, 8.48], [2.44, 11.47, 8.48], [2.75, 9.53, 8.84], [0.53, 11.08, 8.86], [0.52, 7.98, 8.86], [3.59, 11.88, 9.95], [3.59, 14.81, 9.95], [0.25, 13.34, 10.61], [5.37, 7.63, 10.62], [5.37, 11.42, 10.62], [4.87, 9.53, 10.79], [2.58, 13.34, 11.82], [1.22, 7.89, 11.91], [1.22, 11.17, 11.91], [4.38, 14.98, 12.45], [4.38, 11.7, 12.45], [3.02, 9.53, 12.62], [0.79, 13.34, 13.62], [0.21, 15.21, 13.75], [0.21, 11.46, 13.75], [5.43, 9.53, 13.8], [2.02, 11.05, 14.53], [2.02, 8.01, 14.53], [4.83, 11.82, 15.35], [4.83, 14.86, 15.35], [2.62, 13.34, 16.07], [3.02, 7.65, 16.12], [3.02, 11.4, 16.12], [3.59, 9.53, 16.26], [0.21, 13.34, 17.25], [1.58, 7.89, 17.42], [1.58, 11.17, 17.42], [4.03, 14.98, 17.95], [4.03, 11.7, 17.95], [5.39, 9.53, 18.12], [2.01, 13.34, 19.12], [2.59, 15.21, 19.26], [2.59, 11.46, 19.26], [2.99, 9.53, 19.3], [0.78, 11.05, 20.03], [0.78, 8.01, 20.03], [3.59, 11.82, 20.85], [3.59, 14.86, 20.85], [0.18, 13.34, 21.57], [5.4, 7.65, 21.62], [5.4, 11.4, 21.62], [4.82, 9.53, 21.76], [2.59, 13.34, 22.76], [1.22, 7.89, 22.92], [1.22, 11.17, 22.92], [4.37, 14.99, 23.41], [4.34, 11.67, 23.45], [3.02, 9.52, 23.75], [0.7, 13.34, 24.66], [0.23, 0.05, 24.74], [0.21, 11.42, 24.72], [5.54, 9.5, 24.62], [1.76, 11.1, 25.87], [1.84, 7.95, 25.7], [4.79, 11.7, 26.33], [4.57, 15.17, 26.16], [2.83, 13.18, 26.91], [3.1, 8.01, 27.1], [3.13, 11.33, 27.21], [3.75, 9.58, 26.35], [0.42, 13.52, 27.28], [2.46, 9.45, 28.38], [3.35, 11.96, 29.08], [3.15, 3.13, 40.8], [0.44, 3.54, 40.55], [4.52, 3.09, 39.48], [1.9, 3.14, 39.35], [0.4, 1.99, 38.61], [3.25, 1.93, 38.48], [4.59, 4.56, 38.33], [1.89, 4.61, 38.2], [0.28, 0.53, 37.18], [3.4, 5.56, 37.06], [1.81, 1.48, 36.19], [4.7, 1.61, 36.05], [0.44, 4.11, 35.98], [3.31, 4.03, 35.82], [1.71, 3.02, 34.9], [4.85, 3.1, 34.74], [3.25, 2.1, 33.85], [0.53, 1.99, 33.68], [1.87, 4.53, 33.61], [4.77, 4.63, 33.44], [3.14, 0.54, 32.58], [0.71, 5.59, 32.42], [4.65, 1.45, 31.53], [2.0, 1.55, 31.31], [3.26, 4.02, 31.25], [0.58, 4.04, 31.02], [4.87, 2.85, 30.28], [2.26, 2.99, 29.94], [0.53, 2.01, 29.34], [4.05, 3.94, 28.92], [3.15, 8.21, 40.8], [0.44, 8.63, 40.55], [4.52, 8.17, 39.48], [1.9, 8.22, 39.35], [0.4, 7.07, 38.61], [3.25, 7.01, 38.48], [4.59, 9.64, 38.33], [1.89, 9.69, 38.2], [0.28, 5.61, 37.18], [3.4, 10.64, 37.06], [1.81, 6.56, 36.19], [4.7, 6.69, 36.05], [0.44, 9.2, 35.98], [3.31, 9.11, 35.82], [1.71, 8.1, 34.9], [4.85, 8.18, 34.74], [3.25, 7.16, 33.81], [0.53, 7.07, 33.68], [1.89, 9.61, 33.66], [4.78, 9.73, 33.51], [3.15, 5.6, 32.53], [0.7, 10.66, 32.47], [4.7, 6.55, 31.44], [1.98, 6.72, 31.3], [3.42, 9.26, 31.32], [0.68, 9.21, 31.12], [4.71, 8.09, 30.37], [2.25, 8.29, 30.11], [0.58, 7.7, 29.14], [3.6, 7.21, 28.9], [3.15, 13.3, 40.8], [0.44, 13.71, 40.55], [4.52, 13.25, 39.48], [1.9, 13.3, 39.35], [0.4, 12.15, 38.61], [3.25, 12.1, 38.48], [4.59, 14.72, 38.33], [1.89, 14.77, 38.2], [0.28, 10.7, 37.18], [3.4, 0.48, 37.06], [1.81, 11.64, 36.19], [4.7, 11.77, 36.05], [0.44, 14.28, 35.98], [3.31, 14.19, 35.82], [1.71, 13.18, 34.9], [4.85, 13.27, 34.74], [3.25, 12.27, 33.88], [0.53, 12.15, 33.72], [1.86, 14.69, 33.64], [4.76, 14.82, 33.5], [3.18, 10.76, 32.65], [0.69, 0.46, 32.42], [4.68, 11.68, 31.58], [1.98, 11.77, 31.46], [3.29, 14.26, 31.32], [0.52, 14.19, 31.16], [4.56, 13.16, 30.23], [2.05, 13.2, 30.18], [0.49, 12.31, 29.31], [4.44, 14.55, 28.79]], "largest_force_eV_per_A": 0.058}, "notes_on_the_results": {"warnings": ["The joined cell has rearranged, moving an atom of O in SrTa₂O₆ by 2.1 Å and an atom of O in MoO₂ by 2.6 Å, and another search could end elsewhere.", "The crystals have begun to react or mix, and the values include that. These atoms have lost at least half of their shortest bonds to their own crystal, and are bonded to the other: 1 O of MoO₂ (from Mo to Ta)."]}, "run_times": ["structure search with the learned potential PET-MAD and D3 (234 atoms): 809 s on 16 vCPUs (AMD EPYC).", "r²SCAN+rVV10 potentials and edges of a bulk crystal in our DFT code (36 atoms): 10 s on 16 vCPUs (AMD EPYC).", "HSE06 band edges of a bulk crystal in our DFT code (36 atoms): 20 s on 60 vCPUs (AMD EPYC).", "r²SCAN+rVV10 relaxation of a slab in our DFT code, 4 runs (90 to 234 atoms): 163 to 3,386 s each on 16 vCPUs (Intel Xeon).", "r²SCAN+rVV10 single point of a slab in our DFT code (234 atoms): 287 s on 60 vCPUs (Intel Xeon).", "r²SCAN+rVV10 single point of a slab in our DFT code, 2 runs (90 to 144 atoms): 79 to 184 s each on 16 vCPUs (AMD EPYC, Intel Xeon)."]}